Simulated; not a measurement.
{"material": "P6₃/mcm Sc₅Si₃(10-10) on P-4m2 AlInP₂(100) [zincblende (110)]", "family": "metals on semiconductors and insulators", "design": {"substrate": "AlInP2", "film": "Sc5Si3", "fit": 1}, "method": "One abrupt interface between two stoichiometric slabs in vacuum, at 0 K, with the film strained to the substrate. Indices are on the axes of each space group's standard setting. Each crystal was relaxed beforehand in r²SCAN+rVV10 in VASP. The learned potential PET-MAD ranked its faces and endings, and with D3 chose the arrangement, and but for magnetic metals and some other magnets set the film's thinning and inner displacements and each slab's far face, which DFT holds as they are. r²SCAN+rVV10 in our DFT code (PAW, 480 eV, dipole correction) relaxed up to 6 Å on each side of the interface, and the same atoms of each slab alone, for up to three pairs of endings. The values are those of the pair with the highest work of separation less the cost of its two cuts, which is the potential's less what the bare slabs gain in DFT. Band edges are those of the unstrained bulk crystals in HSE06, plus any spin–orbit shift from r²SCAN in VASP, lined up by the atoms' potentials in each slab's middle, and followed to the interface along any field there.", "check_against_measurements": {"summary": "The barriers were compared with published measurements on 249 pairs, whatever face was measured and with a pair's two barriers related by its measured gap, and were 0.45 eV off for electrons and 0.53 for holes (root mean square), with the largest misses on wide gaps. Their differences between two substrates under one metal beat predicting none, though for electrons only narrowly without the gaps of over 5 eV, but those between two metals on one substrate didn't: they were 0.44 eV off against 0.38, though 70% of those measured at 0.2 eV or more had the right sign. The works were compared with those of 62 pairs, mostly from liquid drops on ceramics or glass and then raised by 28% (the median by which the solid metals' calculated surface energies exceed their liquids' measured surface tensions), and were 0.76 J/m² too high on average, most of all on nitrides, SiC and diamond, and their differences were worse than predicting none (1.04 against 0.54 J/m²). The dipole is unchecked. Where two metals' barriers were calculated to differ by 0.65 eV or more, the measured difference was typically a third of that, so a ranking of metals is the calculation's, and may not hold in real contacts. The 25 electron barriers that were calculated at 0.6 eV or less, with 1.5 eV or more for holes, were 0.5 eV too low on average. About a fifth of the library was added after this comparison: most of its magnets, ordered alloys and semimetals, every crystal of over 24 atoms, and those with Pr, Nd or a noble gas. Eleven electron barriers with those metals, seven of them Cr's, were then 0.77 eV off, or 0.43 without Cr on BN, which was 2.2 eV too low. Three more were stopped unfinished.", "properties": {"electron barrier": {"bar": "missed, with an error in a change of substrate of 0.63 eV, against a bar of 0.40 and 1.31 for predicting no change", "least_change_taken_as_resolved": "0.65 eV"}, "hole barrier": {"bar": "missed, with an error in a change of substrate of 0.80 eV, against a bar of 0.40 and 1.71 for predicting no change", "least_change_taken_as_resolved": "0.8 eV"}}, "failed": {"a barrier's change between two metals on one substrate": "an error of 0.44 eV, against a bar of 0.40 and 0.38 for predicting no change", "work of separation": "an error in a change of 1.04 J/m², against a bar of 0.45 and 0.54 for predicting no change"}}, "known_limit": "Against measurements of liquid metals on crystals with a gap, this method's works of separation did worse than predicting no change. They are those of ideal, clean faces, and can be many times the measured ones, above all on diamond, SiC and nitrides.", "warnings": ["Under this face, AlInP₂'s ordered cell has planes with unlike shares of In and Al, where a random alloy's are alike. So its bare levels and the values belong to this ordering and ending, and needn't be the alloy's.", "AlInP₂ is a small ordered cell, which stands for a crystal whose mixed atoms are usually disordered. Its gap and band edges may differ from a random one's by a few tenths of an eV.", "Nothing tests how far the two crystals would react in time, or whether this interface could be grown. Other faces, endings or oxygen contents can give very different values."], "substrate": {"formula": "AlInP2", "space_group": "P-4m2", "lattice_lengths_A": [4.0, 4.0, 5.688], "face": "(100)", "cells_in_the_ending": 1, "outer_planes_before_relaxing": "InP, AlP at 2.0 Å", "on_the_relaxed_bare_face": "each element's outermost atom lies at a depth of 0.0 Å for P, 0.6 Å for In and 2.1 Å for Al", "hse06_gap_eV": 2.19, "r2scan_rvv10_gap_without_spin_orbit_coupling_eV": 1.84, "spin_orbit_coupling_included": true, "bare_ionisation_energy_eV": 5.78, "bare_electron_affinity_eV": 3.59}, "film": {"formula": "Sc5Si3", "space_group": "P6_3/mcm", "lattice_lengths_A": [7.882, 7.882, 5.826], "face": "(10-10)", "cells_in_the_ending": 1, "outer_planes_before_relaxing": "Sc₂, Sc₂ at 0.6 Å, Si₂ at 1.0 Å, Si₂ at 2.5 Å", "on_the_relaxed_bare_face": "each element's outermost atom lies at a depth of 0.0 Å for Sc and 0.7 Å for Si", "note": "The lattice lengths are the unstrained crystal's, and the bare levels the strained film's.", "bare_work_function_eV": 3.13}, "fit": "1 cell of Sc₅Si₃(10-10) on 2 of AlInP₂(100), with [0001] along [001], in 45.5 Å² and 72 atoms; the film is strained by +1.5% and −2.4% in the plane and +0.1% along its normal", "values": {"electron_barrier_eV": 0.74, "hole_barrier_eV": 1.45, "work_of_separation_J_per_m2": 2.2, "shortest_distance_across_A": 2.65, "interface_dipole_eV": -1.2}, "standard_errors": {"work_of_separation_J_per_m2": 0.04, "electron_barrier_eV": 0.08, "hole_barrier_eV": 0.08, "interface_dipole_eV": 0.01, "shortest_distance_across_A": 0.02}, "definitions": {"electron_barrier_eV": "The substrate's conduction edge less the Fermi level.", "hole_barrier_eV": "The Fermi level less the substrate's valence edge.", "work_of_separation_J_per_m2": "The energy to part the interface into two relaxed slabs, with the film still strained.", "shortest_distance_across_A": "The shortest distance between an atom of the substrate and one of the film.", "interface_dipole_eV": "How far joining raises the film's levels against the substrate's, from where a common vacuum level puts them.", "standard_errors": "Rough allowances for tied endings, a field in a slab, charge in r²SCAN's bands or a semimetal's gap on the k-mesh. They aren't statistical, and leave out the method's own error."}, "search": ["the learned potential PET-MAD, with D3's dispersion, relaxed 48 placings of 6 pairs of endings, and has a work of separation of 2.28 J/m² for this one", "AlInP₂ ends, before relaxing and in one cell of its face, in InP, AlP at 2.0 Å", "Sc₅Si₃ ends, before relaxing and in one cell of its face, in Sc₂, Sc₂ at 0.6 Å, Si₂ at 1.0 Å, Si₂ at 2.5 Å", "AlInP₂'s indices are on its ordered cell's axes, and its (100) is the (110) face of its parent zincblende"], "other_endings": ["in the same DFT with AlInP₂ ending in AlP, InP at 2.0 Å, which ranks 0.08 J/m² behind: electron barrier 0.57 eV, hole barrier 1.62 eV, dipole −1.21 eV and work of separation 2.12 J/m², with a bare ionisation energy of 5.96 eV for AlInP₂ and Si–Al nearest across (its joined cell's furthest atom, of P, moved 0.44 Å)", "in the same DFT with AlInP₂ ending in AlP, InP at 2.0 Å and Sc₅Si₃ ending in Si₂, Sc₂ at 0.4 Å, Sc₂ at 1.0 Å, Sc₂Si₂ at 2.7 Å, which ranks 0.28 J/m² behind: electron barrier 0.73 eV, hole barrier 1.46 eV, dipole +0.15 eV and work of separation 1.91 J/m², with a bare ionisation energy of 5.96 eV for AlInP₂, a bare work function of 4.64 eV for Sc₅Si₃ and Si–P nearest across (its joined cell's furthest atom, of Sc, moved 0.30 Å)", "another pair of endings ties with the first, in this ranking or in the potential's alone, so its values could have come first"], "bonding": "shortest distance across 2.65 Å (Sc–P, the film's atom first); contacts within 1.17 times their covalent radii and 0.7 Å of both atoms' shortest: Sc–P 11.0 per nm² at 2.65–2.86 Å, Si–In 2.2 per nm² at 2.73 Å, Sc–In 11.0 per nm² at 2.88–3.19 Å", "structure": {"cell_A": [[0.0, 5.688, 0.0], [-7.999, 0.0, 0.0], [0.0, 0.0, 46.08]], "symbols": "Al P In P Al P In P Al P In P Al P In P Al P In P Al P In P Al P In P Al P In P Al P In P Al P In P Sc Sc Si Si Sc Sc Sc Sc Si Si Si Si Sc Sc Sc Sc Sc Sc Si Si Sc Sc Sc Sc Si Si Si Si Sc Sc Sc Sc", "substrate_atoms": 40, "positions_from_the_learned_potential_A": [[-2.0, 2.47, 7.7], [-4.0, 1.45, 7.03], [-4.0, 0.02, 9.15], [-2.0, 4.16, 9.32], [-2.0, 2.83, 11.3], [-4.0, 1.53, 11.24], [-4.0, 0.0, 13.27], [-2.0, 4.14, 13.27], [-2.0, 2.84, 15.27], [-4.0, 1.55, 15.27], [-4.0, 0.0, 17.27], [-2.0, 4.14, 17.27], [-2.0, 2.84, 19.27], [-4.0, 1.55, 19.27], [-4.02, 5.69, 21.26], [-2.0, 4.16, 21.28], [-2.0, 2.82, 23.24], [-3.99, 1.55, 23.27], [-3.77, 0.16, 25.4], [-2.15, 3.64, 25.47], [-6.0, 2.47, 7.7], [-0.0, 1.45, 7.03], [-8.0, 0.02, 9.15], [-6.0, 4.16, 9.32], [-6.0, 2.83, 11.3], [-8.0, 1.53, 11.24], [0.0, 0.0, 13.27], [-6.0, 4.14, 13.27], [-6.0, 2.84, 15.27], [0.0, 1.55, 15.27], [0.0, 0.0, 17.27], [-6.0, 4.14, 17.27], [-6.0, 2.84, 19.27], [0.0, 1.55, 19.27], [-7.98, 5.68, 21.25], [-6.0, 4.12, 21.26], [-5.97, 2.91, 23.31], [-7.99, 1.57, 23.24], [-0.37, 0.03, 25.2], [-5.98, 4.36, 25.17], [-3.15, 0.41, 39.05], [-7.75, 3.26, 39.05], [-0.45, 0.41, 38.93], [-2.45, 3.25, 38.93], [-6.44, 0.41, 37.32], [-4.46, 3.25, 37.32], [-1.45, 1.83, 36.73], [-1.45, 4.68, 36.73], [-7.0, 3.25, 36.41], [-3.9, 0.41, 36.41], [-7.87, 0.41, 34.86], [-3.02, 3.26, 34.86], [-5.45, 1.83, 34.48], [-5.45, 4.68, 34.49], [-0.48, 3.25, 33.87], [-2.42, 0.41, 33.87], [-7.5, 0.41, 32.21], [-3.4, 3.26, 32.21], [-4.58, 0.41, 32.21], [-6.31, 3.27, 32.21], [-2.4, 0.43, 30.56], [-0.49, 3.25, 30.57], [-5.45, 1.84, 29.97], [-5.46, 4.67, 29.93], [-3.02, 3.24, 29.51], [-7.88, 0.47, 29.57], [-3.85, 0.44, 28.12], [-7.02, 3.2, 28.16], [-1.39, 1.88, 27.58], [-1.41, 4.71, 27.77], [-4.5, 3.22, 27.03], [-6.39, 0.31, 27.23]], "relaxed_positions_A": [[-2.0, 2.47, 7.7], [-4.0, 1.45, 7.03], [-4.0, 0.02, 9.15], [-2.0, 4.16, 9.32], [-2.0, 2.83, 11.3], [-4.0, 1.53, 11.24], [-4.0, 0.0, 13.27], [-2.0, 4.14, 13.27], [-2.0, 2.84, 15.27], [-4.0, 1.55, 15.27], [-4.0, 0.0, 17.27], [-2.0, 4.14, 17.27], [-2.0, 2.84, 19.27], [-4.0, 1.55, 19.27], [-4.04, 5.68, 21.28], [-2.01, 4.17, 21.28], [-2.02, 2.83, 23.24], [-4.0, 1.55, 23.29], [-3.74, 0.17, 25.43], [-2.16, 3.65, 25.48], [-6.0, 2.47, 7.7], [-0.0, 1.45, 7.03], [-8.0, 0.02, 9.15], [-6.0, 4.16, 9.32], [-6.0, 2.83, 11.3], [-8.0, 1.53, 11.24], [0.0, 0.0, 13.27], [-6.0, 4.14, 13.27], [-6.0, 2.84, 15.27], [0.0, 1.55, 15.27], [0.0, 0.0, 17.27], [-6.0, 4.14, 17.27], [-6.0, 2.84, 19.27], [0.0, 1.55, 19.27], [-7.99, 5.69, 21.26], [-6.01, 4.11, 21.27], [-5.99, 2.9, 23.33], [-8.01, 1.56, 23.25], [-0.39, 0.03, 25.22], [-5.97, 4.4, 25.16], [-3.12, 0.42, 39.08], [-7.72, 3.27, 39.08], [-0.42, 0.41, 38.96], [-2.42, 3.26, 38.96], [-6.4, 0.42, 37.35], [-4.43, 3.26, 37.35], [-1.42, 1.84, 36.76], [-1.42, 4.68, 36.76], [-6.96, 3.26, 36.44], [-3.87, 0.42, 36.45], [-7.84, 0.42, 34.89], [-2.99, 3.26, 34.89], [-5.42, 1.84, 34.51], [-5.42, 4.68, 34.52], [-0.45, 3.26, 33.9], [-2.39, 0.42, 33.9], [-7.47, 0.41, 32.25], [-3.37, 3.26, 32.24], [-4.55, 0.41, 32.25], [-6.28, 3.27, 32.24], [-2.37, 0.43, 30.59], [-0.46, 3.25, 30.6], [-5.42, 1.84, 30.01], [-5.43, 4.67, 29.94], [-2.99, 3.22, 29.52], [-7.84, 0.49, 29.57], [-3.84, 0.48, 28.13], [-6.99, 3.19, 28.16], [-1.37, 1.9, 27.58], [-1.41, 4.72, 27.82], [-4.49, 3.25, 27.1], [-6.36, 0.29, 27.24]], "largest_force_eV_per_A": 0.011}, "run_times": ["structure search with the learned potential PET-MAD and D3 (72 atoms): 226 s on 16 vCPUs (AMD EPYC).", "r²SCAN+rVV10 potentials and edges of a bulk crystal in our DFT code (4 atoms): 5 s on 16 vCPUs (AMD EPYC).", "HSE06 band edges of a bulk crystal in our DFT code (4 atoms): 7 s on 16 vCPUs (AMD EPYC).", "r²SCAN+rVV10 relaxation of a slab in our DFT code, 7 runs (32 to 72 atoms): 35 to 139 s each on 16 vCPUs (Intel Xeon).", "r²SCAN+rVV10 single point of a slab in our DFT code, 7 runs (32 to 72 atoms): 25 to 229 s each on 16 vCPUs (Intel Xeon)."]}